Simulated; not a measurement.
{"property": "cleavage", "host": "InP", "host_structure": "zinc-blende", "plane": "(2 1 1)", "series": ["The cleavage of zinc-blende InP", "The cleavage of zinc-blende crystals on (2 1 1)"], "definition": "The work of separation is the energy to part the crystal at a cut, per unit area, and so is the sum of the two new faces' energies. The rigid one moves the two sides apart with no atom relaxed, and the traction is its slope with the opening. The cut is the one with the lowest relaxed work that was found in the plane's own cell, and the lowest work also counts any wider cell that was searched. Griffith's toughness is the stress intensity at which a sharp mode-I crack on this plane releases the lowest work, by anisotropic elasticity in plane strain. It is given as a range over the directions of the crack's front. It leaves out lattice trapping and plastic flow, so a ductile metal's real toughness is far higher. The z axis is the plane's normal, so a slab's upper face is (2 1 1).", "method": "r²SCAN in VASP 6.6.1 (a patched build), on 30 atoms that are 18.1 Å thick, in a cell of 4.18 × 10.23 Å, with about 12.5 Å of vacuum once they're apart. The learned potential PET-MAD ranked 3 cuts of the plane's own cell, and searched the lowest for other forms, in 174 relaxations from shakes and bursts of heat. It searched 3 doubled cells likewise, for reconstructions and stepped cuts, in 4044 more. r²SCAN then relaxed the starts that are listed, and every value and structure here is DFT's. No atom was added or removed, and a reconstruction of a longer period would be missed. Proposed forms in which a layer peels off were left out, since in a metastable crystal they begin another phase. So were clean faces on which the search's heat or hard shakes had put an atom on another element's site, or sunk one metal below another, which takes diffusion. The slab's middle, with 6 of its atoms, was held as in the crystal. The rest was relaxed on 12 k-points, and the energy is on 32 k-points, with Gaussian smearing of 0.1 eV and, where its faces differ, a dipole correction. A relaxation had that only if the slab has a gap and its two vacuum levels differ by over 1 eV. The closed cell has the same points in the plane, and its cut was opened by lengthening its third vector, with fewer points along that as it opens. All values are from plane waves to 600 eV and the PAW datasets In_d_GW and P_h. Stresses were corrected for the basis's Pulay stress. Moments, parallel on each face, were tried on the atoms that lose bonds, in the rigid cut and in any low slab with a gap under 0.6 eV. A magnetic state is given if it's over 4 meV lower, so where moments are just setting in, a traction can be too high by a few per cent of the peak. PBEsol and r²SCAN+rVV10 repeated the key energies, and the traction at r²SCAN's peak, as single points on its structures, strained to their own lattices, but for r²SCAN+rVV10, which is on r²SCAN's. HSE06 repeated the relaxed work on the unstrained structures and 6 k-points, with r²SCAN's change to the finer mesh added. The other functionals had the starting moments of r²SCAN's magnetic states, and tried no others. Bader's charges are from critic2. Neighbours are listed out to 3.12 Å, or to 1.22 times the nearest one's distance if that is more, and gaps are those on the k-mesh. There is no spin–orbit coupling, zero-point motion or temperature.", "known_errors": "On the cases calculated so far, the main method missed its check against published measurements, most of them taken from abstracts or at second hand: Griffith's toughness was off by 31% (0.18 MPa√m) at the median of 37 measured planes of brittle crystals, and too low in 25, and the order was right in 92% of the pairs whose measurements differ by over 30%. The plane of lowest toughness was one that is seen to cleave most readily in 36 of 47 crystals. In a sample of planes, a finer k-mesh or a thicker slab moved the work by under 1%, but by 3% where a face reconstructs deeply. Single points in a second code, our DFT code, on the same structures gave most works within 2%, and all within about 4%. With dispersion a slab still attracts its images: twice the vacuum raised such functionals' works by up to 0.013 J/m², which is 3% of a layered crystal's. A harder search of the wider cells was then added wherever a wider form competes, except in metallic elements, but such a plane may have a still lower one. The traction is that of the cut of the lowest rigid work, and on the learned potential another cut's peak is over 10% lower in 4% of planes.", "doubts": ["Some of these results are doubtful; see the notes after them."], "rigid_work_of_separation_J_per_m2": {"r2SCAN": 3.0, "PBEsol": 2.89, "r2SCAN+rVV10": 3.25}, "relaxed_work_of_separation_J_per_m2": {"r2SCAN": 1.886, "PBEsol": 1.796, "r2SCAN+rVV10": 2.14, "HSE06": 1.814}, "relaxed_work_of_separation_in_a_wider_cell_J_per_m2": {"r2SCAN": 1.837, "PBEsol": 1.736, "r2SCAN+rVV10": 2.09, "HSE06": 1.757}, "agreement_on_the_lowest_work": "The methods span 0.354 J/m², or 19% of their mean size.", "peak_traction_GPa": {"r2SCAN": 17.4, "PBEsol": 16.8, "r2SCAN+rVV10": 18.0}, "agreement_on_the_traction": "The methods span 1.2 GPa, or 7% of their mean size.", "opening_at_the_peak_r2SCAN_ang": 0.75, "Griffith_toughness_r2SCAN_MPa_sqrt_m": [0.416, 0.429], "stiffness_along_the_normal_r2SCAN_GPa": 121, "cut": {"bonds_broken_in_the_cell": "4 In–P of 2.56 Å", "outermost_atoms": "1 In + 1 P on both faces", "gap_between_its_atomic_planes_ang": 1.21, "bonds_broken_per_nm2": 9.4, "rigid_work_per_broken_bond_r2SCAN_eV": 2.0}, "perfect_crystal_r2SCAN": {"space_group": "F-43m (216)", "conventional_cell_to_which_the_indices_refer": {"a_ang": 5.906}, "gap_eV": 1.02, "atoms": [{"element": "In", "neighbours_ang": "4 P at 2.558", "bader_charge_e": 0.96}, {"element": "P", "neighbours_ang": "4 In at 2.558", "bader_charge_e": -0.96}]}, "rigid_opening_r2SCAN": {"columns": ["opening_ang", "energy_J_per_m2", "traction_GPa", "gap_eV", "largest_moment_muB"], "rows": ["0 | 0.0 | 0.02 | 1.02 | –", "0.15 | 0.061 | 7.57 | 0.94 | –", "0.3 | 0.214 | 12.5 | 0.84 | –", "0.45 | 0.426 | 15.4 | 0.67 | –", "0.6 | 0.671 | 17.0 | 0.46 | –", "0.75 | 0.93 | 17.4 | 0.22 | –", "0.8 | 1.018 | 17.4 | 0.14 | –", "1.05 | 1.441 | 16.2 | 0.0 | –", "1.4 | 1.957 | 12.8 | 0.0 | –", "1.9 | 2.444 | 7.1 | 0.0 | 0.16", "2.6 | 2.791 | 2.7 | 0.0 | 0.15", "3.6 | 2.935 | 0.61 | 0.0 | 0.19", "apart | 3.003 | – | 0.0 | 0.23"]}, "starts_on_the_coarser_mesh_r2SCAN": [{"start": "the rigid cut", "cut": {"bonds_broken_in_the_cell": "4 In–P of 2.56 Å", "outermost_atoms": "1 In on the upper face and 1 P on the lower", "shape": "it shares one atomic plane's atoms between the sides"}, "work_J_per_m2": 2.2}, {"start": "the rigid cut", "work_J_per_m2": 2.24}, {"start": "the rigid cut", "cut": {"bonds_broken_in_the_cell": "6 In–P of 2.56 Å", "outermost_atoms": "1 P on the upper face and 1 In on the lower", "shape": "it shares one atomic plane's atoms between the sides"}, "work_J_per_m2": 2.16}, {"start": "the potential's lowest", "work_J_per_m2": 1.89, "ended": "as the one given"}, {"start": "a trial of moments", "cut": {"bonds_broken_in_the_cell": "4 In–P of 2.56 Å", "outermost_atoms": "1 In on the upper face and 1 P on the lower", "shape": "it shares one atomic plane's atoms between the sides"}, "work_J_per_m2": 2.15}, {"start": "a shake of the best", "work_J_per_m2": 1.89}, {"start": "the potential's lowest", "cells": 2, "work_J_per_m2": 1.84, "ended": "as the one given"}, {"start": "the potential's lowest", "cells": 2, "work_J_per_m2": 1.86}, {"start": "a shake of the best", "cells": 2, "work_J_per_m2": 1.84}], "relaxed_slab_r2SCAN": {"ionisation_energy_of_the_highest_filled_level_which_may_be_a_surface_state_eV": {"upper_face": 5.0, "lower_face": 5.46}, "outermost_atoms_of_the_upper_face": [{"element": "P", "depth_ang": 0.0, "moved_outwards_ang": 0.15, "moved_sideways_ang": 0.16, "neighbours_ang": "1 In at 2.499, 1 In at 2.554, 1 In at 2.570", "bader_charge_e": -0.83}, {"element": "In", "depth_ang": 0.39, "moved_outwards_ang": -0.23, "moved_sideways_ang": 2.31, "neighbours_ang": "1 P at 2.499, 1 P at 2.518, 1 P at 2.570", "bader_charge_e": 0.86}, {"element": "P", "depth_ang": 1.36, "moved_outwards_ang": 0.0, "moved_sideways_ang": 0.8, "neighbours_ang": "1 In at 2.457, 1 In at 2.518, 1 In at 2.603", "bader_charge_e": -0.82}, {"element": "In", "depth_ang": 1.81, "moved_outwards_ang": -0.45, "moved_sideways_ang": 0.64, "neighbours_ang": "1 P at 2.457, 1 P at 2.491, 1 P at 2.657", "bader_charge_e": 0.87}, {"element": "In", "depth_ang": 2.45, "moved_outwards_ang": 0.12, "moved_sideways_ang": 0.06, "neighbours_ang": "1 P at 2.554, 1 P at 2.575, 1 P at 2.594, 1 P at 2.613", "bader_charge_e": 0.93}], "outermost_atoms_of_the_lower_face": [{"element": "P", "depth_ang": 0.0, "moved_outwards_ang": 0.49, "moved_sideways_ang": 2.22, "neighbours_ang": "3 In at 2.546", "bader_charge_e": -0.79}, {"element": "In", "depth_ang": 0.98, "moved_outwards_ang": -0.49, "moved_sideways_ang": 0.7, "neighbours_ang": "1 P at 2.523, 2 P at 2.545", "bader_charge_e": 0.85}, {"element": "P", "depth_ang": 1.39, "moved_outwards_ang": 0.3, "moved_sideways_ang": 0.06, "neighbours_ang": "1 In at 2.473, 2 In at 2.570", "bader_charge_e": -0.81}, {"element": "In", "depth_ang": 1.79, "moved_outwards_ang": -0.1, "moved_sideways_ang": 0.18, "neighbours_ang": "1 P at 2.473, 1 P at 2.548, 1 P at 2.565", "bader_charge_e": 0.82}], "structure": {"cell_ang": [[4.176, 0.0, 0.0], [0.0, 10.23, 0.0], [0.0, 0.0, 29.4]], "atoms_ang": ["In 4.169 -7.520 6.737", "P 2.081 1.631 5.761", "In 6.261 -10.409 7.555", "P 2.087 -2.619 7.152", "In 8.351 -13.483 8.510", "P 4.170 -5.896 8.668", "In 10.434 -16.995 9.887", "P 6.257 -9.357 9.893", "In 12.522 -20.503 11.096", "P 8.357 -12.816 11.019", "In 14.623 -23.847 12.261", "P 10.441 -16.181 12.299", "In 16.706 -27.280 13.484", "P 12.529 -19.608 13.484", "In 18.794 -30.690 14.689", "P 14.617 -23.018 14.689", "In 20.882 -34.100 15.895", "P 16.706 -26.428 15.895", "In 22.967 -37.498 17.117", "P 18.745 -29.830 17.100", "In 25.000 -40.939 18.284", "P 20.988 -33.268 18.300", "In 27.271 -44.345 19.554", "P 22.922 -36.692 19.544", "In 29.176 -47.729 20.836", "P 24.745 -40.097 20.736", "In 30.908 -51.635 21.476", "P 27.941 -43.497 21.922", "In 35.333 -55.841 22.895", "P 29.111 -46.995 23.281"]}}, "slab_in_the_wider_cell_r2SCAN": {"cell": "8.35 × 11.05 Å at 68°", "sort": "a reconstruction of the same cut", "ionisation_energy_of_the_highest_filled_level_which_may_be_a_surface_state_eV": {"upper_face": 5.01, "lower_face": 5.48}, "outermost_atoms_of_the_upper_face": [{"element": "P", "depth_ang": 0.0, "neighbours_ang": "2 In at 2.509, 1 In at 2.598", "bader_charge_e": -0.82}, {"element": "P", "depth_ang": 0.14, "neighbours_ang": "1 In at 2.502, 1 In at 2.526, 1 In at 2.592", "bader_charge_e": -0.84}, {"element": "In", "depth_ang": 0.45, "neighbours_ang": "2 P at 2.503, 1 P at 2.608", "bader_charge_e": 0.85}, {"element": "In", "depth_ang": 0.46, "neighbours_ang": "1 P at 2.513, 1 P at 2.526, 1 P at 2.540", "bader_charge_e": 0.84}, {"element": "In", "depth_ang": 0.48, "neighbours_ang": "1 P at 2.820, 1 P at 2.906, 1 P at 2.940", "bader_charge_e": 0.52}], "outermost_atoms_of_the_lower_face": [{"element": "P", "depth_ang": 0.0, "neighbours_ang": "3 In at 2.546", "bader_charge_e": -0.79}, {"element": "In", "depth_ang": 0.97, "neighbours_ang": "1 P at 2.523, 2 P at 2.546", "bader_charge_e": 0.85}, {"element": "In", "depth_ang": 0.98, "neighbours_ang": "1 P at 2.523, 2 P at 2.545", "bader_charge_e": 0.85}, {"element": "P", "depth_ang": 1.39, "neighbours_ang": "1 In at 2.473, 2 In at 2.570", "bader_charge_e": -0.81}, {"element": "In", "depth_ang": 1.79, "neighbours_ang": "1 P at 2.473, 1 P at 2.548, 1 P at 2.566", "bader_charge_e": 0.81}], "structure": {"cell_ang": [[8.353, 0.0, 0.0], [4.176, 10.23, 0.0], [0.0, 0.0, 29.4]], "atoms_ang": ["In 4.172 -7.525 6.734", "P 2.084 1.624 5.759", "In 6.262 -10.418 7.550", "P 2.089 -2.629 7.152", "In 8.350 -13.491 8.517", "P 4.174 -5.904 8.669", "In 10.440 -17.005 9.885", "P 6.263 -9.367 9.890", "In 12.526 -20.510 11.098", "P 8.352 -12.823 11.028", "In 14.624 -23.855 12.261", "P 10.441 -16.187 12.295", "In 16.706 -27.280 13.484", "P 12.529 -19.608 13.484", "In 18.794 -30.690 14.689", "P 14.617 -23.018 14.689", "In 20.882 -34.100 15.895", "P 16.706 -26.428 15.895", "In 22.979 -37.513 17.109", "P 18.798 -29.840 17.114", "In 25.047 -40.951 18.372", "P 20.899 -33.299 18.397", "In 27.291 -44.297 19.509", "P 23.058 -36.654 19.517", "In 29.242 -47.920 20.805", "P 25.142 -40.286 20.857", "In 31.414 -50.993 22.812", "P 28.162 -43.375 21.828", "In 35.452 -55.901 22.844", "P 29.333 -47.187 23.295", "In 8.349 -7.526 6.733", "P 6.261 1.623 5.760", "In 10.437 -10.418 7.551", "P 6.259 -2.629 7.153", "In 12.527 -13.491 8.506", "P 8.350 -5.903 8.666", "In 14.614 -17.005 9.886", "P 10.437 -9.366 9.892", "In 16.703 -20.505 11.098", "P 12.528 -12.820 11.013", "In 18.786 -23.853 12.261", "P 14.617 -16.186 12.296", "In 20.882 -27.280 13.484", "P 16.706 -19.608 13.484", "In 22.970 -30.690 14.689", "P 18.794 -23.018 14.689", "In 25.059 -34.100 15.895", "P 20.882 -26.428 15.895", "In 27.141 -37.498 17.111", "P 22.915 -29.825 17.100", "In 29.188 -40.804 18.326", "P 25.068 -33.143 18.192", "In 31.216 -44.361 19.436", "P 27.120 -36.694 19.542", "In 33.477 -47.641 20.750", "P 28.992 -39.952 20.759", "In 35.334 -51.224 21.348", "P 30.387 -43.448 21.811", "In 39.975 -55.824 22.835", "P 33.542 -46.682 23.157"]}}, "notes_on_the_results": {"doubts": ["From either of two starts, a single point for PBEsol's value kept under half the moments of the state that it repeats, so it may be another magnetic state's.", "Even in the plane's own cell, the clean faces are a reconstruction that the search found, and which may need heat to form. Relaxed as they were cut, their work without spin is 0.27 J/m², or 15%, higher.", "The cut's two faces differ, and charge or a field can pass between them through so thin a slab. The work may then depend on its thickness. The rigid cut has no gap, as is usual for a polar cut, whose work may be much lower with a stepped cut in a larger cell than was searched."]}, "run_times": ["r²SCAN relaxation of the crystal, in VASP (2 atoms): 186 s on 16 vCPUs (AMD EPYC).", "a search of cuts and their faces on the learned potential PET-MAD (30 atoms): 606 s on 16 vCPUs (AMD EPYC).", "r²SCAN relaxation of a slab, in VASP, 5 runs (30 atoms): 3,643 to 13,803 s each on 16 vCPUs (AMD EPYC).", "r²SCAN trial of moments, in VASP, 3 runs (30 atoms): 2,835 to 3,734 s each on 16 vCPUs (AMD EPYC, Intel Xeon).", "r²SCAN relaxation of a slab, from a shake, in VASP (30 atoms): 3,894 s on 16 vCPUs (AMD EPYC).", "r²SCAN single point of a slab, in VASP, 6 runs (30 atoms): 695 to 18,418 s each on 16 vCPUs (AMD EPYC, Intel Xeon).", "r²SCAN single point of the closed cell, in VASP, 2 runs (30 atoms): 190 to 2,257 s each on 16 vCPUs (AMD EPYC, Intel Xeon).", "r²SCAN single point of a partly opened cut, in VASP, 11 runs (30 atoms): 1,259 to 7,362 s each on 16 vCPUs (AMD EPYC, Intel Xeon).", "PBEsol relaxation of the crystal, in VASP (2 atoms): 40 s on 16 vCPUs (AMD EPYC).", "PBEsol single point of the closed cell, in VASP (30 atoms): 729 s on 16 vCPUs (AMD EPYC).", "PBEsol single point of a slab, in VASP, 3 runs (30 atoms): 1,314 to 4,079 s each on 16 vCPUs (AMD EPYC).", "PBEsol single point of a partly opened cut, in VASP (30 atoms): 992 s on 16 vCPUs (AMD EPYC).", "r²SCAN+rVV10 single point of the closed cell, in VASP (30 atoms): 1,417 s on 16 vCPUs (AMD EPYC).", "r²SCAN+rVV10 single point of a slab, in VASP, 3 runs (30 atoms): 2,387 to 10,491 s each on 16 vCPUs (AMD EPYC).", "r²SCAN+rVV10 single point of a partly opened cut, in VASP (30 atoms): 2,160 s on 16 vCPUs (AMD EPYC).", "HSE06 single point of the closed cell, in VASP (30 atoms): 2,540 s on 32 vCPUs (Intel Xeon).", "HSE06 single point of a slab, in VASP, 3 runs (30 to 60 atoms): 5,276 to 16,929 s each on 32 vCPUs (AMD EPYC, Intel Xeon).", "a search of faces in a wider cell on the learned potential PET-MAD, 6 runs (60 atoms): 1,887 to 7,797 s each on 16 vCPUs (AMD EPYC).", "r²SCAN relaxation of a slab, in VASP, 7 runs (60 atoms): 6,417 to 14,129 s each on 32 vCPUs (AMD EPYC, Intel Xeon).", "r²SCAN trial of moments, in VASP, 2 runs (60 atoms): 5,459 to 14,125 s each on 32 vCPUs (AMD EPYC).", "r²SCAN relaxation of a slab, from a shake, in VASP (60 atoms): 13,699 s on 32 vCPUs (AMD EPYC).", "r²SCAN single point of a slab, in VASP, 4 runs (60 atoms): 1,623 to 7,635 s each on 32 vCPUs (AMD EPYC, Intel Xeon).", "PBEsol single point of a slab, in VASP, 2 runs (60 atoms): 3,589 to 5,012 s each on 32 vCPUs (AMD EPYC).", "r²SCAN+rVV10 single point of a slab, in VASP, 2 runs (60 atoms): 6,432 to 8,714 s each on 32 vCPUs (AMD EPYC).", "r²SCAN phonons and stiffness of the unstrained crystal, in VASP (32 atoms): 2,566 s on 32 vCPUs (AMD EPYC)."]}